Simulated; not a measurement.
{"material": "amorphous Ge₂₁Si₅Te₇₄", "family": "chalcogenide glasses", "design": {"Ge": 21, "As": 0, "Sb": 0, "Si": 5, "Ga": 0, "chalcogens": {"Te": 100}}, "nominal_atomic_percent": {"Ge": 21, "Si": 5, "Te": 74.0}, "method": "One small cell of this glass, which a learned potential quenched from the melt. r²SCAN-D3 in the DFT code relaxed the atoms without spin, in a cell whose volume the potential had set, and HSE06 was run on the result. A gap lies between a cell's highest filled and lowest empty levels at Γ. The gap without tail states leaves about four orbitals per hundred atoms out of each band. The formation energy is from the elements' crystals, with no correction. The quench is many orders of magnitude faster than any real melt's, and the glass has no hydrogen or pores, so a deposited film may be denser or lighter. This composition may crystallise or unmix when it is really melted. In tests r²SCAN-D3 lowered the potential's resting cells by 20 to 75 meV/atom, so the potential's structures are approximate.", "check_against_measurements": "None of these values has been checked against measurements.", "atoms_in_the_cell": {"Ge": 17, "Si": 4, "Te": 60}, "shows_crystalline_order": false, "formation_energy_ev_per_atom": 0.056, "r2scan_gap_ev": 0.365, "r2scan_gap_without_tail_states_ev": 0.939, "hse06_gap_ev": 0.605, "hse06_gap_without_tail_states_ev": 1.272, "relaxation": {"converged": true, "steps": 27, "energy_change_ev": -2.923, "largest_force_left_ev_per_angstrom": 0.051}, "structure_from_the_learned_potential": {"cubic_cell_side_angstrom": 14.232, "positions_angstrom": {"Ge": [[2.368, 4.971, 14.189], [5.272, 6.091, 7.434], [5.831, 5.571, 0.951], [6.994, 11.313, 5.239], [9.062, 0.412, 13.338], [13.093, 11.751, 13.157], [2.341, 8.464, 8.358], [11.645, 6.039, 10.758], [3.858, 12.207, 7.415], [0.629, 11.636, 9.512], [7.301, 5.379, 4.421], [12.423, 4.179, 5.413], [5.088, 3.823, 8.488], [9.585, 11.17, 13.985], [12.96, 4.663, 1.624], [3.961, 6.091, 11.152], [9.265, 4.659, 3.034]], "Si": [[0.82, 10.448, 1.934], [4.566, 13.301, 3.587], [1.833, 3.169, 10.455], [9.959, 5.171, 14.002]], "Te": [[3.853, 0.068, 5.795], [11.47, 6.638, 5.5], [6.201, 11.056, 7.733], [10.177, 12.882, 1.654], [9.886, 11.806, 8.01], [6.114, 7.249, 3.052], [7.891, 0.766, 9.621], [9.259, 6.484, 12.001], [8.748, 9.506, 4.524], [0.886, 12.544, 3.374], [1.426, 6.302, 7.186], [8.074, 13.702, 5.056], [4.056, 7.125, 13.57], [6.892, 9.144, 12.154], [0.986, 9.205, 10.443], [3.6, 6.582, 5.48], [8.206, 3.593, 0.806], [9.24, 9.124, 9.074], [14.147, 11.707, 6.995], [6.978, 2.426, 7.347], [3.942, 4.03, 1.98], [4.966, 10.816, 3.62], [7.759, 6.449, 6.746], [1.287, 10.969, 13.733], [2.841, 13.038, 9.724], [10.479, 6.661, 1.774], [12.729, 12.541, 10.693], [1.321, 5.588, 10.932], [12.486, 13.876, 0.373], [5.413, 11.38, 11.222], [4.968, 12.705, 13.626], [5.728, 3.325, 4.798], [13.966, 1.824, 10.834], [0.901, 0.925, 13.233], [3.35, 2.223, 12.258], [10.916, 10.813, 5.637], [12.29, 0.119, 5.285], [9.103, 12.466, 11.779], [0.267, 2.528, 2.261], [5.66, 4.049, 11.062], [0.683, 3.899, 4.598], [12.756, 9.544, 2.609], [10.449, 4.556, 8.819], [12.01, 3.815, 13.465], [11.832, 8.363, 9.29], [2.779, 13.905, 1.878], [13.764, 8.022, 4.785], [10.73, 2.695, 4.061], [7.559, 9.736, 0.52], [2.749, 2.697, 8.157], [4.829, 7.923, 9.347], [2.533, 8.694, 2.453], [11.072, 0.402, 7.656], [2.264, 10.287, 6.347], [11.63, 9.609, 13.543], [12.724, 3.346, 7.941], [6.363, 0.85, 13.53], [6.732, 0.102, 2.734], [9.631, 2.115, 11.25], [0.57, 6.606, 1.14]]}}, "structure_relaxed_by_dft": {"cubic_cell_side_angstrom": 14.232, "positions_angstrom": {"Ge": [[2.746, 5.122, 14.053], [5.286, 6.095, 7.317], [6.229, 5.71, 0.699], [7.079, 11.474, 5.052], [8.4, 0.016, 13.12], [13.016, 11.688, 12.982], [2.205, 8.41, 8.052], [11.664, 6.093, 10.901], [3.911, 12.088, 7.186], [0.549, 11.665, 9.068], [7.36, 5.34, 4.615], [12.723, 4.357, 5.521], [5.188, 3.891, 8.58], [9.414, 11.172, 13.744], [13.373, 4.809, 2.49], [3.999, 6.356, 11.121], [9.409, 4.575, 3.477]], "Si": [[0.759, 10.247, 1.71], [4.546, 13.441, 3.449], [1.65, 3.281, 10.72], [10.329, 5.195, 0.296]], "Te": [[3.677, 0.014, 5.68], [11.896, 6.887, 5.933], [6.376, 11.328, 7.597], [9.84, 13.302, 1.032], [10.154, 11.715, 7.906], [6.377, 7.206, 3.082], [7.702, 0.663, 9.846], [9.452, 6.233, 12.453], [8.776, 9.659, 4.269], [0.808, 12.432, 2.914], [1.7, 6.129, 6.871], [7.994, 13.915, 4.877], [4.081, 7.49, 13.475], [6.984, 8.808, 12.217], [0.452, 9.139, 9.781], [3.891, 6.728, 5.184], [8.524, 3.574, 1.198], [8.46, 8.747, 9.57], [14.174, 12.22, 6.547], [6.934, 2.408, 7.333], [4.351, 4.086, 1.668], [5.02, 10.981, 3.527], [7.835, 6.47, 6.928], [1.08, 10.506, 13.454], [2.939, 12.786, 9.55], [10.581, 6.646, 2.388], [12.749, 12.53, 10.478], [1.414, 5.793, 10.91], [12.526, 14.071, 13.983], [5.135, 10.853, 11.185], [4.533, 12.245, 13.459], [5.796, 3.281, 4.909], [13.796, 1.95, 10.134], [0.717, 0.131, 12.164], [2.257, 2.448, 13.044], [11.04, 10.916, 5.441], [12.782, 0.386, 6.458], [8.789, 12.274, 11.446], [0.77, 2.683, 2.625], [5.878, 4.568, 11.01], [0.934, 3.251, 5.275], [12.802, 9.502, 2.717], [10.5, 4.532, 9.019], [12.579, 4.095, 14.203], [11.157, 8.52, 9.68], [2.818, 13.891, 1.675], [14.157, 7.893, 4.702], [10.875, 2.738, 4.632], [7.668, 9.595, 0.618], [2.943, 2.563, 8.678], [4.704, 8.048, 9.12], [2.331, 8.331, 2.289], [10.319, 0.266, 7.832], [2.364, 10.189, 6.148], [11.505, 9.688, 13.567], [13.096, 4.21, 8.266], [5.794, 0.473, 13.338], [6.676, 0.214, 2.503], [9.1, 2.113, 11.714], [0.578, 6.565, 0.861]]}}, "run_times": ["a learned potential's quench at 0.5 K/ps in LAMMPS, 4 melts to a run, 4 runs (400 atoms): 5,563 to 5,951 s each on 4 vCPUs (AMD EPYC).", "a learned potential's quench of 6 small cells in LAMMPS (81 atoms): 162 s on 4 vCPUs (AMD EPYC).", "r²SCAN-D3 relaxation, 6 runs (80 to 81 atoms): 363 to 469 s each on 16 vCPUs (Intel Xeon).", "r²SCAN-D3 single point, 6 runs (80 to 81 atoms): 15 to 30 s each on 16 vCPUs (Intel Xeon).", "HSE06 single point, 6 runs (80 to 81 atoms): 40 to 90 s each on 16 vCPUs (Intel Xeon)."]}